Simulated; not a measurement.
{"series": "Guests in Ta₂AlC, on the C site", "what_changes": "the guest", "about": "These values are gathered from the members' own records, and the series may have further members that aren't given here. A pair of members is compared in the methods that have both. The methods disagree on it if two put it in opposite orders, each by more than any stated margin, and it's otherwise too close to tell if one is within that margin. Signs are counted likewise. A percentage is null where the mean size is within the margin. Agreement between methods doesn't show that they're right.", "quantities": [{"quantity": "the solution energy from the guest's element, with the replaced atom going to its own pure element, in eV", "methods_and_checks": ["Calculated in the DFT code at 0 K, at r²SCAN's structures, which began from a learned potential's search. The other methods are single points. These solution energies haven't been checked against measurements."], "members": [{"member": "Be", "r²SCAN": 2.46, "PBEsol": 2.52, "RPBE": 2.32, "optB86b-vdW": 2.44}, {"member": "Si", "r²SCAN": 4.16, "PBEsol": 3.92, "RPBE": 3.88, "optB86b-vdW": 3.96}, {"member": "Mn", "r²SCAN": 6.24, "PBEsol": 5.75, "RPBE": 5.61, "optB86b-vdW": 5.63}, {"member": "Fe", "r²SCAN": 6.02, "PBEsol": 5.33, "RPBE": 5.26, "optB86b-vdW": 5.23}, {"member": "Co", "r²SCAN": 5.07, "PBEsol": 4.75, "RPBE": 4.64, "optB86b-vdW": 4.65}, {"member": "Ni", "r²SCAN": 4.51, "PBEsol": 4.43, "RPBE": 4.3, "optB86b-vdW": 4.34}, {"member": "Cu", "r²SCAN": 5.13, "PBEsol": 5.07, "RPBE": 4.98, "optB86b-vdW": 5.0}, {"member": "Zn", "r²SCAN": 5.52, "PBEsol": 5.42, "RPBE": 5.43, "optB86b-vdW": 5.36}, {"member": "Ge", "r²SCAN": 5.15, "PBEsol": 4.87, "RPBE": 4.96, "optB86b-vdW": 4.89}, {"member": "Ru", "r²SCAN": 7.2, "PBEsol": 7.2, "RPBE": 6.83, "optB86b-vdW": 7.05}, {"member": "Rh", "note": "Its own record lists a doubt.", "r²SCAN": 5.84, "PBEsol": 5.82, "RPBE": 5.51, "optB86b-vdW": 5.69}, {"member": "Pd", "r²SCAN": 7.32, "PBEsol": 7.05, "RPBE": 6.8, "optB86b-vdW": 6.95}, {"member": "Ag", "r²SCAN": 8.92, "PBEsol": 8.57, "RPBE": 8.47, "optB86b-vdW": 8.45}, {"member": "Cd", "r²SCAN": 9.6, "PBEsol": 9.21, "RPBE": 9.24, "optB86b-vdW": 9.1}, {"member": "In", "r²SCAN": 9.72, "PBEsol": 9.36, "RPBE": 9.42, "optB86b-vdW": 9.27}, {"member": "Sn", "r²SCAN": 9.49, "PBEsol": 9.08, "RPBE": 9.06, "optB86b-vdW": 9.0}, {"member": "Sb", "r²SCAN": 9.27, "PBEsol": 8.77, "RPBE": 8.78, "optB86b-vdW": 8.73}, {"member": "Os", "note": "Its own record lists a doubt.", "r²SCAN": 6.02, "PBEsol": 6.03, "RPBE": 5.74, "optB86b-vdW": 5.88}, {"member": "Ir", "r²SCAN": 6.98, "PBEsol": 6.91, "RPBE": 6.44, "optB86b-vdW": 6.73}, {"member": "Pt", "r²SCAN": 7.0, "PBEsol": 6.87, "RPBE": 6.48, "optB86b-vdW": 6.72}, {"member": "Au", "r²SCAN": 8.4, "PBEsol": 8.17, "RPBE": 7.93, "optB86b-vdW": 8.01}, {"member": "Bi", "r²SCAN": 11.34, "PBEsol": 10.76, "RPBE": 10.82, "optB86b-vdW": 10.69}], "agreement": {"margin": 0.05, "PBEsol against r²SCAN": {"on_each_member's_sign": {"agree": 22, "disagree": 0}, "on_each_pair's_order": {"agree": 223, "disagree": 5, "too_close_to_tell": 3}, "mean_difference": -0.25, "mean_absolute_difference_as_percent_of_the_mean_size": 3.7, "mean_absolute_difference_in_changes_between_members_as_percent_of_their_mean_size": 9.6}, "RPBE against r²SCAN": {"on_each_member's_sign": {"agree": 22, "disagree": 0}, "on_each_pair's_order": {"agree": 224, "disagree": 3, "too_close_to_tell": 4}, "mean_difference": -0.385, "mean_absolute_difference_as_percent_of_the_mean_size": 5.6, "mean_absolute_difference_in_changes_between_members_as_percent_of_their_mean_size": 7.8}, "optB86b-vdW against r²SCAN": {"on_each_member's_sign": {"agree": 22, "disagree": 0}, "on_each_pair's_order": {"agree": 223, "disagree": 5, "too_close_to_tell": 3}, "mean_difference": -0.345, "mean_absolute_difference_as_percent_of_the_mean_size": 5.0, "mean_absolute_difference_in_changes_between_members_as_percent_of_their_mean_size": 9.2}}}]}